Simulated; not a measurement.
{"formula": "Ba8PtSi2O14", "space_group": "C2/m", "property": "elastic stiffness", "method": {"name": "r²SCAN, from the stresses under strains of about 1% with the atoms relaxed, at 0 K", "program": "dft", "known_error": "In our tests of r²SCAN on semiconductors and insulators without moments, the bulk modulus was typically 6% from the measured one (167 crystals), and the shear modulus 4%, mostly too high (57)."}, "notes": ["The constants are the independent ones, in Voigt's notation, with x along a and y in the plane of a and b.", "The first three moduli are a polycrystal's, as Hill's means of Reuss's and Voigt's bounds, and they give the sound speeds and the Debye temperature. The hydrostatic bulk modulus is a single crystal's, in the limit of zero pressure. The minimum conductivity is Cahill's estimate of what vibrations alone would carry in the same solid fully disordered, at high temperature, and isn't the crystal's.", "An elastically stable crystal can still have unstable vibrations.", "The values leave out spin–orbit coupling.", "The remaining notes are on the crystal's structure and ground state.", "In our tests on compounds of Rh, Ir, Pd, Pt or Au with oxygen or a halogen, the gap in r²SCAN was typically 30 to 50% narrower than HSE06's, which may itself be too wide."], "values": {"bulk_modulus_GPa": 81.8, "shear_modulus_GPa": 37.3, "young_modulus_GPa": 97.1, "poisson_ratio": 0.3, "elastically_stable": true, "elastic_constants_GPa": {"C11": 161, "C12": 59.6, "C13": 59.5, "C22": 122, "C23": 44.9, "C33": 141, "C44": 22.5, "C55": 41.3, "C66": 44.3, "C15": 14.0, "C25": 6.6, "C35": 4.6, "C46": 3.8}, "density_g_per_cm3": 6.2, "hydrostatic_bulk_modulus_GPa": 80.1, "bulk_modulus_bounds_GPa": [80.1, 83.5], "shear_modulus_bounds_GPa": [35.7, 38.9], "universal_anisotropy_index": 0.5, "bulk_over_shear_modulus": 2.19, "young_moduli_along_x_y_z_GPa": [118, 95.1, 114], "linear_compressibilities_along_x_y_z_per_TPa": [2.84, 5.38, 4.25], "longitudinal_sound_speed_km_per_s": 4.61, "transverse_sound_speed_km_per_s": 2.45, "mean_sound_speed_km_per_s": 2.74, "debye_temperature_K": 318, "minimum_lattice_thermal_conductivity_W_per_m_K": 0.8}, "structure": {"cell": {"a": 20.067, "b": 5.995, "c": 7.517, "beta": 111.21}, "sites": [["Ba", "4i", 0.0942, 0, 0.4643], ["Ba", "4i", 0.1685, 0, 0.991], ["Ba", "4i", 0.3166, 0, 0.7008], ["Ba", "4i", 0.4775, 0, 0.1988], ["Pt", "2a", 0, 0, 0], ["Si", "4i", 0.3301, 0, 0.2913], ["O", "4i", 0.036, 0, 0.7694], ["O", "4i", 0.3296, 0, 0.0738], ["O", "4i", 0.4108, 0, 0.4535], ["O", "8j", 0.0782, 0.2284, 0.1362], ["O", "8j", 0.2114, 0.2764, 0.6779]], "relaxed_in": "r²SCAN", "starting_structure": "a guess, made by putting other elements into another crystal's structure, and relaxing or resizing it with learned potentials"}, "ground_state": {"method": "r²SCAN", "program": "dft", "energy_above_hull_meV_per_atom": 0, "magnetic_order": "none"}, "notes_on_the_results": {"notes": ["The remaining notes are on the crystal's structure and ground state.", "The crystal's relaxation began in space group C2 with 25 atoms in the primitive cell, and ended within 0.03 Å of the higher symmetry of space group C2/m."]}, "run_times": {"this_property": ["r²SCAN relaxation in a fixed cell for the elastic constants, 9 runs (25 atoms, 48 k-points): from 17 s (1 step) to 68 s (5 steps) on 16 vCPUs (AMD EPYC), summing to 7.0 min."]}}